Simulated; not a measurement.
{"formula": "Sc4CuAg", "space_group": "F-43m", "property": "orbital make-up of the electronic states", "method": {"name": "r²SCAN, with Löwdin's projections of the states", "program": "our DFT code", "known_error": "In our tests on 61 crystals, our DFT code and VASP agreed within 0.05 eV on a centre and 1 point on a share nine times in ten, but another choice of orbitals often changes a share by 10 to 60% of itself, and typically moves a centre by 0.1 eV, or by 0.3 for an early metal's d and 0.7 for a metal's p."}, "notes": ["Our DFT code projects the states on free atoms' orbitals, made orthogonal by Löwdin's method, and our own script averages over energy, so counts and shares are approximate.", "A shell's centre is the mean energy of the middle 80% of its filled states, over all its element's atoms, and its marks are the means around their 10% and 90% points. Its count includes its share of the bonds, so a formally empty shell has one too.", "Energies are from the Fermi level, and states are counted down to −12 eV, or −17 for Sc 3d. A shell may have gaps between its marks, so its centre is a mean and needn't be a level. Weight in a distant band can pull a mark far out, and the centre too.", "Densities of states are of both spins, and are converged to about 5%, except beside narrow peaks and in dips. Those at the Fermi level are averaged over about 0.1 eV, so beside a steep edge they take in its tail.", "The rest of the states lies in shells that aren't named, such as most elements' outer s, or in no orbital, as between the atoms. Most metals' empty p shells aren't projected on, so their neighbours' counts and shares take in part of that weight.", "The d shell of Sc is wide enough to take in part of the neighbours' states, so its weight in the filled states and at the Fermi level can be too high."], "structure": {"cell": {"a": 12.537}, "sites": [["Sc", "16e", 0.111, 0.111, 0.111], ["Sc", "24f", 0.314, 0, 0], ["Sc", "24g", 0.5643, 0.25, 0.25], ["Cu", "16e", 0.8998, 0.8998, 0.8998], ["Ag", "16e", 0.3337, 0.3337, 0.3337]], "relaxed_in": "r²SCAN", "starting_structure": "a guess, made by putting other elements into another crystal's structure, and relaxing or resizing it with learned potentials"}, "values": {"filled_shells": {"Sc 3d": {"electrons_per_atom": 1.9, "centre_eV": -1.18, "lower_mark_eV": -3.8, "upper_mark_eV": -0.2}, "Cu 3d": {"electrons_per_atom": 9.6, "centre_eV": -3.58, "lower_mark_eV": -3.8, "upper_mark_eV": -3.3}, "Ag 4d": {"electrons_per_atom": 9.7, "centre_eV": -5.36, "lower_mark_eV": -6.0, "upper_mark_eV": -4.8}}, "states_at_the_fermi_level_per_eV_per_atom": 1.03, "mean_states_per_eV_per_atom_in_ranges_from_the_fermi_level": {"−1.5 to 0 eV": 0.78, "−0.3 to 0 eV": 0.96, "0 to 0.3 eV": 0.78, "0 to 1.5 eV": 1.17}, "shares_at_the_fermi_level_percent": {"Sc 3d": 72, "Cu 3d": 1, "Ag 4d": 1, "the rest": 25}, "states_at_the_fermi_level_per_eV_per_atom_of_its_element": {"Sc 3d": 1.12, "Cu 3d": 0.079, "Ag 4d": 0.066}}, "ground_state": {"method": "r²SCAN", "program": "our DFT code", "energy_above_hull_meV_per_atom": 0, "magnetic_order": "none"}, "notes_on_the_results": {"notes": ["Within 1.5 eV of the Fermi level the density of states, per eV and atom and averaged over about 0.1 eV, is highest (1.74) at +0.75 eV. Within 1.5 eV of the Fermi level it is lowest (0.33) at −1.30 eV."]}, "run_times": {"this_property": ["Our DFT code, r²SCAN single point with density of states (24 atoms, 5×5×5 k-mesh, 9×9×9 k-mesh for the density of states): 51 s on 16 vCPUs (AMD EPYC)."]}}